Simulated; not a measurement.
{"property": "how strain changes a point defect's energies", "host": "germanium", "formula": "Ge", "defect": "Hf on a site of Ge", "symbol": "Hf_Ge", "method": "Plane-wave PAW DFT, in a supercell of 256 sites with one k-point away from Γ, Gaussian smearing of 0.01 eV and no symmetry, at 0 K and without vibrations, dispersion or spin–orbit coupling. Each charge starts from its own lowest site, structure and spin, which a search of many sites, rebonded shapes and random moves had found in r²SCAN and HSE06, without strain. Other low shapes or spins were tried again here, and any that came lower was taken. HSE06 relaxed the atoms to 0.005 eV/Å without strain, and to 0.01 at each strain of the series. DD-r²SCAN and r²SCAN each moved the atoms again, without strain. Each method has its own lattice and elastic constants, and its cutoff's middle is 390 eV in HSE06, 450 eV in DD-r²SCAN and 450 eV in r²SCAN. DD-r²SCAN is a dielectric-dependent global hybrid on r²SCAN, whose 5.8% of exact exchange is the inverse of r²SCAN's optical permittivity. Each relaxed cell was searched for lower electronic states. A strained one starts from the unstrained structure and magnetic order, so another form may come lower under strain. Dipoles come from the stress less the perfect supercell's, averaged over the defect's own symmetry.", "known_error": "Against measurements, and as a share of their mean size, HSE06 missed the volumes of 12 dopants in Si, Ge, GaAs and diamond by 20% on average, the pressure shifts of 16 levels in Si, Ge, GaAs and InP by 19%, and the traceless dipoles of 6 defects in Si and diamond by 26%, with every clear sign right. Most of those levels' shifts are largely the band's own. No other host was checked, and so no oxide or nitride.", "definitions": "Strain and stress are positive in tension. The conventional cell's a lies along x and its b in the plane of x and y, and tensors are listed as xx, yy, zz, yz, xz and xy. The elastic dipole is minus the formation energy's slope in the strain, with the atoms' chemical potentials fixed. The relaxation volume is that energy's slope in the pressure, where 1 Å³ is 6.24 meV/GPa. It's the crystal's change of volume at a fixed number of sites. An atom's listed neighbours are only its nearest, and may leave out bonds that are over about a tenth longer. Germanium's gap and conduction edge are taken at L, as in the real crystal, though a method can put Γ lower. Under biaxial strain the crystal is a film on the named plane with a free face, and under uniaxial stress a bar along the named direction with free sides, both by linear elasticity.", "notes": ["In this host relaxation volumes, and the slopes that follow from them, depend on the supercell's size. In r²SCAN a larger supercell changed 9 of 13 tested states' relaxation volumes in this host by 12 to 36%."], "host_crystal": {"space_group": "Fd-3m", "a_b_c_Å": {"HSE06": [5.686, 5.686, 5.686], "DD-r²SCAN": [5.667, 5.667, 5.667], "r²SCAN": [5.676, 5.676, 5.676]}, "volume_per_atom_Å3": {"HSE06": 22.98, "DD-r²SCAN": 22.75, "r²SCAN": 22.86}, "bulk_modulus_GPa": {"HSE06": 72, "DD-r²SCAN": 74, "r²SCAN": 72}, "elastic_constants_in_HSE06_GPa": {"C11": 128, "C12": 44, "C44": 68}, "band_gap_eV": {"HSE06": 0.74, "DD-r²SCAN": 0.67, "r²SCAN": 0.43}, "gap_under_pressure_meV_per_GPa": {"HSE06": 50.6, "DD-r²SCAN": 48.3, "r²SCAN": 46.5}}, "states": [{"charge": 0, "net_spin_μB": 0, "structure_in_HSE06": {"point_group_within_0.04_Å": "-43m", "in_words": "One Hf has 4 Ge at 2.62 Å, and lies on a site of Ge, which in the perfect crystal has 4 neighbours at a mean 2.46 Å.", "nearest_atoms_Å": ["Hf 0.00 0.00 0.00", "Ge -1.51 1.51 -1.51", "Ge -1.51 -1.51 1.51", "Ge 1.51 1.51 1.51", "Ge 1.51 -1.51 -1.51"]}, "Bader_charges_and_volumes_in_HSE06": "Hf +1.62 e and 19.0 Å³", "elastic_dipole_eV": {"HSE06": [6.8, 6.8, 6.8, 0.0, 0.0, 0.0], "DD-r²SCAN": [6.9, 6.9, 6.9, 0.0, 0.0, 0.0], "r²SCAN": [6.7, 6.7, 6.7, 0.0, 0.0, 0.0]}, "relaxation_volume_Å3": {"HSE06": 15.2, "DD-r²SCAN": 14.9, "r²SCAN": 14.9}, "slopes_of_the_formation_energy": {"meV_per_%_of_biaxial_strain": {"(0 0 1)": {"HSE06": -89, "DD-r²SCAN": -90, "r²SCAN": -87}}, "meV_per_%_of_strain_under_uniaxial_stress": {"[1 1 0]": {"HSE06": -44, "DD-r²SCAN": -44, "r²SCAN": -42}}}}], "agreement_of_the_methods": "Each of the defect's volumes and slopes has 3 methods. Of the 3 that aren't close to zero, they agree on every sign, and their range is a median 3% of the largest size.", "series_in_HSE06": {"hydrostatic_pressure": {"volume_change_%": [-1.5, 0.0, 1.5], "pressure_GPa": [1.13, 0.0, -1.04], "band_gap_eV": [0.796, 0.74, 0.686], "charge_0": {"change_in_formation_energy_meV": [104, 0, -101], "mean_distance_from_Hf_to_its_4_nearest_Ge_Å": [2.608, 2.618, 2.628]}}, "biaxial_strain_on_(0 0 1)": {"strain_%": [-2.0, -1.0, 0.0, 1.0, 2.0], "stress_GPa": [-3.05, -1.47, 0.0, 1.36, 2.62], "volume_change_per_unit_strain": 1.3, "band_gap_eV": [0.715, 0.735, 0.74, 0.598, 0.45], "charge_0": {"change_in_formation_energy_meV": [156, 84, 0, -93, -192], "mean_distance_from_Hf_to_its_4_nearest_Ge_Å": [2.601, 2.61, 2.618, 2.627, 2.636]}}, "uniaxial_stress_along_[1 1 0]": {"strain_%": [-1.0, 0.0, 1.0], "stress_GPa": [-1.42, 0.0, 1.35], "volume_change_per_unit_strain": 0.64, "band_gap_eV": [0.639, 0.74, 0.616], "charge_0": {"change_in_formation_energy_meV": [39, 0, -48], "mean_distance_from_Hf_to_its_4_nearest_Ge_Å": [2.614, 2.618, 2.623]}}}, "run_times": ["r²SCAN relaxation and search for lower states of the perfect supercell, in the DFT code (256 atoms): 252 s on 32 vCPUs (AMD EPYC).", "r²SCAN relaxation, in the DFT code, 2 runs (256 atoms): 212 to 241 s each on 16 vCPUs (AMD EPYC).", "HSE06 relaxation and search for lower states of the perfect supercell, in the DFT code (256 atoms): 84 s on one H200.", "HSE06 relaxation and search for lower states, in the DFT code (256 atoms): 96 s on one H200.", "HSE06 relaxations and searches for lower states under strain of the perfect supercell, in the DFT code, 3 runs (256 atoms): 146 to 266 s each on one H200.", "HSE06 relaxations and searches for lower states under strain, in the DFT code (256 atoms): 700 s on one H200.", "DD-r²SCAN relaxation and search for lower states of the perfect supercell, in the DFT code (256 atoms): 108 s on one H200.", "DD-r²SCAN relaxation and search for lower states, in the DFT code (256 atoms): 107 s on one H200.", "r²SCAN relaxation and search for lower states, in the DFT code (256 atoms): 675 s on 32 vCPUs (Intel Xeon)."]}